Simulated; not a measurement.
{"property": "segregation of a dopant, solute or vacancy to a planar fault", "host": "W", "host_structure": "bcc", "fault": "top of the slip by 1/2[1 -1 1] on (1 1 0)", "guest": "Bi on a site of W", "series": ["Guests on sites of W at the top of the slip by 1/2[1 -1 1] on (1 1 0) in bcc W"], "definition": "A segregation energy is that of the cell with the guest at a site, less that with it at the reference, 10.2 Å from the fault's middle. A negative one means that the fault binds the guest. The crystal has slipped by 0.50 of the vector, where its energy is highest, so a negative one lowers the barrier to slip.", "method": "r²SCAN, with plane waves and PAW, in a fixed periodic cell of 120 sites, in which the faults lie 23 Å apart and the guest 9.0 Å from its images. The learned potential PET-MAD, which knows no charge, relaxed 15 starts, with the guest or its neighbours pushed off each site. r²SCAN relaxed every atom, from each ideal site, keeping each start's symmetry, with each atomic plane's centre held sideways. The plane waves faded out smoothly about a cutoff of 330 eV, with Gaussian smearing of 0.2 eV, and energies are taken to zero width. It was relaxed on 4×3×1 k-points, and its energy is on 7×6×2 (generalised). The DFT code's search for lower electronic states ran on each final structure, on the coarser mesh, and included magnetic ones. PBEsol and RPBE repeated the main sites as single points on r²SCAN's structures, at 330 and 330 eV. The structures were scaled by 0.995 for PBEsol and 1.009 for RPBE, which brings the pure host to that functional's own volume. There is no spin–orbit coupling, and no vibration or temperature. Neighbours are listed out to 3.35 Å, or to 1.22 times the nearest one's distance if that is more.", "known_errors": "These segregation energies haven't been checked against measurements. Wider or longer cells, or denser k-meshes, moved the energies of ten substitutional solutes in nonmagnetic elemental metals by 0.005 eV (5%) on average, and at most by 0.02. Larger cells weren't tried in compounds. A search with three times the starts and no symmetry changed one of 13 cases drawn at random, none of them an interstitial, by over 0.01 eV. That was Ni in TiN, by 0.06, which can leave its site in several directions. A metal's expansion is an estimate, corrected by the finer mesh's stress and a guessed stiffness, and can differ by 0.05 Å from its relaxed structure's.", "segregation_energy_on_the_site_nearest_the_fault's_middle_eV": {"r2SCAN": -1.444, "PBEsol": -1.366, "RPBE": -1.349}, "agreement": "The methods agree on the sign. They span 0.095, or 7% of their mean size.", "sites": [{"height_ang": -1.22, "segregation_energy_eV": {"r2SCAN": -1.444, "PBEsol": -1.366, "RPBE": -1.349}, "r2SCAN": {"without_the_guest": {"neighbours_ang": "6 W at 2.744, 2 W at 2.796, 4 W at 3.169", "bader_charge_e": 0.0}, "neighbours_ang": "3 W at 2.811, 1 W at 2.815, 2 W at 2.848, 2 W at 2.902, 2 W at 3.211, 2 W at 3.215", "move_off_the_site_ang": 0.06, "bader_charge_e": -0.25, "segregation_on_the_coarser_mesh_eV": -1.488}}, {"height_ang": -3.46, "segregation_energy_eV": {"r2SCAN": -0.029, "PBEsol": -0.022, "RPBE": -0.025}, "r2SCAN": {"without_the_guest": {"neighbours_ang": "2 W at 2.738, 6 W at 2.744, 2 W at 3.164, 4 W at 3.169", "bader_charge_e": 0.0}, "neighbours_ang": "2 W at 2.821, 2 W at 2.827, 2 W at 2.836, 2 W at 2.846, 1 W at 3.164, 1 W at 3.169, 1 W at 3.182, 1 W at 3.187, 2 W at 3.197", "move_off_the_site_ang": 0.03, "bader_charge_e": -0.26, "segregation_on_the_coarser_mesh_eV": -0.039}}, {"height_ang": -5.69, "segregation_energy_eV": {"r2SCAN": 0.018}, "r2SCAN": {"without_the_guest": {"neighbours_ang": "2 W at 2.738, 6 W at 2.744, 4 W at 3.166, 2 W at 3.169", "bader_charge_e": 0.0}, "neighbours_ang": "3 W at 2.823, 3 W at 2.827, 2 W at 2.835, 2 W at 3.173, 4 W at 3.185", "move_off_the_site_ang": 0.0, "bader_charge_e": -0.24, "segregation_on_the_coarser_mesh_eV": 0.011}}, {"height_ang": -7.93, "segregation_energy_eV": {"r2SCAN": 0.002}, "r2SCAN": {"without_the_guest": {"neighbours_ang": "8 W at 2.745, 6 W at 3.169", "bader_charge_e": 0.0}, "neighbours_ang": "4 W at 2.825, 2 W at 2.829, 2 W at 2.836, 3 W at 3.181, 3 W at 3.187", "move_off_the_site_ang": 0.0, "bader_charge_e": -0.24, "segregation_on_the_coarser_mesh_eV": -0.011}}, {"height_ang": -10.18, "role": "the reference", "stands_at_eV": 0.0, "r2SCAN": {"without_the_guest": {"neighbours_ang": "8 W at 2.744, 6 W at 3.169", "bader_charge_e": 0.0}, "neighbours_ang": "4 W at 2.825, 3 W at 2.831, 1 W at 2.834, 3 W at 3.181, 3 W at 3.186", "move_off_the_site_ang": 0.0, "bader_charge_e": -0.25}}], "change_in_the_fault's_energy_for_each_percent_of_those_sites_mJ_per_m2": {"about": "It's an estimate for dilute guests spread at random, with no segregation. One part sums the energies on the 6 atomic planes of W nearest the fault, and is uncertain by about 0.7, from the reference alone. The other is from the clean fault's energies in the DFT code under biaxial strains of ±2%, as each per cent changes the lattice by +0.131%, taken as alike along all axes.", "r2SCAN": -63.1, "its_parts": {"from_the_sites": -65.6, "from_the_lattice": 2.5}}, "relaxation_volume_at_the_reference_from_the_cell's_pressure_r2SCAN_ang3": 6.3, "clean_fault_r2SCAN": {"energy_mJ_per_m2": 1942, "expansion_along_the_normal_ang": 0.18, "volume_for_each_site_ang3": 16.04}, "perfect_crystal_r2SCAN": {"space_group": "Im-3m (229)", "unstrained_cell_to_which_the_indices_refer": {"a_ang": 3.169, "b_ang": 3.169, "c_ang": 3.169, "alpha": 90.0, "beta": 90.0, "gamma": 90.0}, "bulk_modulus_at_fixed_shape_and_sites_GPa": 319}, "structures_r2SCAN": {"about": "The atoms are those nearest the guest, in Å from it, with z along the fault's normal.", "cell_ang": [[7.318, -5.175, 0.0], [1.83, 10.35, 0.0], [0.457, -1.294, 22.59]], "at_a_height_of_-1.22_ang": ["Bi 0.000 0.000 0.000", "W 1.392 -0.030 2.439", "W -1.401 0.026 2.438", "W 2.813 0.000 -0.020", "W -2.815 -0.010 -0.023", "W 0.922 1.326 -2.344", "W -0.926 -1.330 -2.344", "W -0.943 2.742 -0.082", "W 0.938 -2.747 -0.080", "W 1.830 2.634 -0.079", "W -1.839 -2.633 -0.078", "W 1.830 -1.296 -2.302", "W -1.835 1.292 -2.303", "W 0.477 2.615 2.397", "W -0.480 -2.622 2.398", "W 2.280 -2.578 2.366", "W -2.285 2.578 2.367", "W -3.661 2.585 -0.086", "W 3.659 1.292 -2.315", "W -3.664 -1.298 -2.317", "W -0.011 3.895 -2.325", "W 0.008 -3.899 -2.325", "W -0.002 -0.002 -4.551", "W 3.205 2.586 2.365", "W -3.208 -2.593 2.367", "W 4.126 0.005 2.399", "W -0.462 1.294 4.634", "W 0.457 -1.298 4.635"], "at_the_reference": ["Bi 0.000 0.000 0.000", "W -0.945 2.659 0.001", "W 2.825 -0.006 -0.002", "W 0.942 -2.665 0.000", "W -2.826 -0.002 0.000", "W 0.942 1.330 -2.312", "W 0.942 1.329 2.315", "W -0.944 -1.338 -2.311", "W -0.944 -1.336 2.315", "W -1.834 1.294 -2.252", "W 1.838 2.596 0.001", "W 1.833 -1.300 -2.252", "W -1.835 1.294 2.258", "W 1.833 -1.300 2.258", "W -1.839 -2.603 0.001", "W -3.660 2.584 0.000", "W -0.003 3.889 -2.249", "W 3.670 1.291 -2.249", "W -0.004 3.889 2.254", "W 3.671 1.291 2.254", "W -3.672 -1.297 -2.248", "W 0.003 -3.895 -2.249", "W 0.002 -3.895 2.254", "W -3.672 -1.297 2.254", "W -0.001 -0.003 -4.503", "W -0.001 -0.003 4.506"]}, "run_times": ["r²SCAN relaxation of the perfect crystal, in the DFT code (1 atoms): 11 s on 8 vCPUs (AMD EPYC).", "r²SCAN single points of the perfect crystal, in the DFT code (10 atoms): 65 s on 8 vCPUs (AMD EPYC).", "r²SCAN relaxations and single points along a slip, in the DFT code (10 atoms): 634 s on 16 vCPUs (AMD EPYC).", "a search of a guest's sites and forms on the learned potential PET-MAD (120 atoms): 43 s on 16 vCPUs (AMD EPYC).", "r²SCAN runs of the wide cell without a guest, in the DFT code, 2 runs (120 atoms): 430 to 864 s each on 16 vCPUs (AMD EPYC, AMD EPYC 9755).", "r²SCAN relaxation and single point of a guest at one site, in the DFT code, 5 runs (120 atoms): 1,510 to 2,746 s each on 16 vCPUs (AMD EPYC 9755, Intel Xeon 6975P-C, Intel Xeon Platinum 8488C).", "PBEsol search for the perfect crystal's volume, in the DFT code (1 atoms): 5 s on 8 vCPUs (AMD EPYC).", "PBEsol single points on r²SCAN's structures, in the DFT code, 3 runs (120 atoms): 639 to 736 s each on 16 vCPUs (AMD EPYC, Intel Xeon, Intel Xeon 6975P-C).", "RPBE search for the perfect crystal's volume, in the DFT code (1 atoms): 5 s on 8 vCPUs (AMD EPYC).", "RPBE single points on r²SCAN's structures, in the DFT code, 3 runs (120 atoms): 638 to 973 s each on 16 vCPUs (AMD EPYC, AMD EPYC 9755, Intel Xeon 6975P-C)."]}